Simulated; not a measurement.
{"series": "Diffusion of the Al interstitial, at charge +3, along grain boundaries of Al2O3 (corundum)", "what_changes": "the boundary", "about": "These values are gathered from the members' own records, and the series may have further members that aren't given here. A pair of members is compared in the methods that have both. The methods disagree on it if two put it in opposite orders, each by more than any stated margin, and it's otherwise too close to tell if one is within that margin. Signs are counted likewise. A percentage is null where the mean size is within the margin. Agreement between methods doesn't show that they're right.", "quantities": [{"quantity": "migration barrier in the easiest direction, in eV", "methods_and_checks": ["r²SCAN forms and saddles in the DFT code, from a learned potential's search, with the other methods as single points on those structures, scaled to their own lattices. They're at 0 K, with one defect in a small periodic cell. Each migration barrier counts from the lowest state in its own cell, so a boundary that binds the mover can have a higher one than the crystal and still carry more. A migration barrier leaves out the cost of forming the defect. A charged cell has no correction for its images. No antisites were sought. DD-PBE0 is a dielectric-dependent hybrid, whose share of exact exchange, 0.322, is one over r²SCAN's electronic permittivity of the host. This sort missed its lab check, of migration barriers in oxides. The mean error of r²SCAN was 2.69 eV for 6 measured activation energies, none in HfO₂ (75% of their size, with all of ours too low). Differences between movers in one oxide were off by 2.33 eV, or 166% of their measured size. A measured one can include the cost of forming the defect, which a migration barrier doesn't."], "members": [{"member": "(01-12) twin boundary", "r²SCAN": 2.2, "HSE06": 2.19, "DD-PBE0": 2.27, "PBEsol": 2.13}, {"member": "(10-14) twin boundary", "note": "For the Al interstitial, at the boundary: the two grains differ in potential, which draws its charge to one side, and which a real boundary's space charge would partly screen.", "r²SCAN": 2.02, "HSE06": 2.02, "DD-PBE0": 2.06, "PBEsol": 1.87}], "agreement": {"margin": 0.05, "all methods": {"on_each_member's_sign": {"agree": 2, "disagree": 0}, "on_each_pair's_order": {"agree": 1, "disagree": 0}}, "HSE06 against r²SCAN": {"on_each_member's_sign": {"agree": 2, "disagree": 0}, "on_each_pair's_order": {"agree": 1, "disagree": 0}, "mean_difference": -0.005, "mean_absolute_difference_as_percent_of_the_mean_size": 0.2, "mean_absolute_difference_in_changes_between_members_as_percent_of_their_mean_size": 5.6}, "DD-PBE0 against r²SCAN": {"on_each_member's_sign": {"agree": 2, "disagree": 0}, "on_each_pair's_order": {"agree": 1, "disagree": 0}, "mean_difference": 0.055, "mean_absolute_difference_as_percent_of_the_mean_size": 2.6, "mean_absolute_difference_in_changes_between_members_as_percent_of_their_mean_size": 16.7}, "PBEsol against r²SCAN": {"on_each_member's_sign": {"agree": 2, "disagree": 0}, "on_each_pair's_order": {"agree": 1, "disagree": 0}, "mean_difference": -0.11, "mean_absolute_difference_as_percent_of_the_mean_size": 5.2, "mean_absolute_difference_in_changes_between_members_as_percent_of_their_mean_size": 44.4}}}, {"quantity": "migration barrier in the easiest direction less the perfect crystal's, in eV", "methods_and_checks": ["r²SCAN forms and saddles in the DFT code, from a learned potential's search, with the other methods as single points on those structures, scaled to their own lattices. They're at 0 K, with one defect in a small periodic cell. Each migration barrier counts from the lowest state in its own cell, so a boundary that binds the mover can have a higher one than the crystal and still carry more. A migration barrier leaves out the cost of forming the defect. A charged cell has no correction for its images. No antisites were sought. DD-PBE0 is a dielectric-dependent hybrid, whose share of exact exchange, 0.322, is one over r²SCAN's electronic permittivity of the host. This sort missed its lab check, of migration barriers in oxides. The mean error of r²SCAN was 2.69 eV for 6 measured activation energies, none in HfO₂ (75% of their size, with all of ours too low). Differences between movers in one oxide were off by 2.33 eV, or 166% of their measured size. A measured one can include the cost of forming the defect, which a migration barrier doesn't."], "members": [{"member": "(01-12) twin boundary", "r²SCAN": 0.79, "HSE06": 0.8, "DD-PBE0": 0.83, "PBEsol": 0.78}, {"member": "(10-14) twin boundary", "note": "For the Al interstitial, at the boundary: the two grains differ in potential, which draws its charge to one side, and which a real boundary's space charge would partly screen.", "r²SCAN": 0.61, "HSE06": 0.62, "DD-PBE0": 0.62, "PBEsol": 0.52}], "agreement": {"margin": 0.05, "all methods": {"on_each_member's_sign": {"agree": 2, "disagree": 0}, "on_each_pair's_order": {"agree": 1, "disagree": 0}}, "HSE06 against r²SCAN": {"on_each_member's_sign": {"agree": 2, "disagree": 0}, "on_each_pair's_order": {"agree": 1, "disagree": 0}, "mean_difference": 0.01, "mean_absolute_difference_as_percent_of_the_mean_size": 1.4, "mean_absolute_difference_in_changes_between_members_as_percent_of_their_mean_size": 0.0}, "DD-PBE0 against r²SCAN": {"on_each_member's_sign": {"agree": 2, "disagree": 0}, "on_each_pair's_order": {"agree": 1, "disagree": 0}, "mean_difference": 0.025, "mean_absolute_difference_as_percent_of_the_mean_size": 3.6, "mean_absolute_difference_in_changes_between_members_as_percent_of_their_mean_size": 16.7}, "PBEsol against r²SCAN": {"on_each_member's_sign": {"agree": 2, "disagree": 0}, "on_each_pair's_order": {"agree": 1, "disagree": 0}, "mean_difference": -0.05, "mean_absolute_difference_as_percent_of_the_mean_size": 7.1, "mean_absolute_difference_in_changes_between_members_as_percent_of_their_mean_size": 44.4}}}]}